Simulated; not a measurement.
{"material": "Pnma YScO₃(100) on Fm-3m CaF₂(110)", "family": "junctions of semiconductors and insulators", "design": {"substrate": "CaF2", "film": "YScO3", "fit": 1}, "method": "One abrupt interface between two stoichiometric slabs in vacuum, at 0 K, with the film strained to the substrate. Indices are on the axes of each space group's standard setting. Each crystal was relaxed beforehand in r²SCAN+rVV10 in VASP. The learned potential PET-MAD ranked its faces and endings, and with D3 chose the arrangement, and but for magnetic metals and some other magnets set the film's thinning and inner displacements and each slab's far face, which DFT holds as they are. r²SCAN+rVV10 in our DFT code (PAW, 480 eV, dipole correction) relaxed up to 6 Å on each side of the interface, and the same atoms of each slab alone, for up to three pairs of endings. The values are those of the pair with the highest work of separation less the cost of its two cuts, which is the potential's less what the bare slabs gain in DFT. Band edges are those of the unstrained bulk crystals in HSE06, plus any spin–orbit shift from r²SCAN in VASP, lined up by the atoms' potentials in each slab's middle, and followed to the interface along any field there.", "check_against_measurements": {"summary": "The valence offsets were compared with published measurements on 103 pairs, whatever face was measured, and the conduction offsets on 40, many of them derived from measured gaps. They were 0.91 and 0.93 eV off (root mean square). Half of the valence offsets were within 0.38 eV, but 19 missed by over 1 eV, and the worst by 3.9 eV. Sorted afterwards, those with a face that is said to be made neutral by a partly filled plane, or with a warning of a field, did no better than predicting no change, and those with a gap of over 6 eV were about 1.2 eV off. The work and the dipole are unchecked. About a fifth of the library was added after this comparison: most of its magnets, ordered alloys and semimetals, every crystal of over 24 atoms, and those with Pr, Nd or a noble gas.", "properties": {"valence offset": {"bar": "missed, with a mean error in a change of 0.92 eV, against a bar of 0.35 and 1.76 for predicting no change", "least_change_taken_as_resolved": "0.95 eV"}, "conduction offset": {"bar": "missed, with a mean error in a change of 0.70 eV, against a bar of 0.35 and 1.42 for predicting no change", "least_change_taken_as_resolved": "0.95 eV"}}}, "known_limit": "Our DFT code often warns that a k-mesh, which is shifted off Γ, lacks the crystal's symmetry. For 107 bulk crystals with that warning, the HSE06 gaps were within 0.1 eV of VASP's. Its effect on the slabs is untested.", "warnings": ["Nothing tests how far the two crystals would react in time, or whether this interface could be grown. Other faces, endings or oxygen contents can give very different values."], "caution": "Some of these results are doubtful; see the notes after them.", "substrate": {"formula": "CaF2", "space_group": "Fm-3m", "lattice_lengths_A": [5.427, 5.427, 5.427], "face": "(110)", "cells_in_the_ending": 1, "outer_planes_before_relaxing": "CaF₂, CaF₂ at 1.9 Å", "on_the_relaxed_bare_face": "each element's outermost atom lies at a depth of 0.0 Å for F and 0.2 Å for Ca", "hse06_gap_eV": 9.49, "r2scan_rvv10_gap_without_spin_orbit_coupling_eV": 7.94, "spin_orbit_coupling_included": false, "bare_ionisation_energy_eV": 8.77, "bare_electron_affinity_eV": -0.72}, "film": {"formula": "YScO3", "space_group": "Pnma", "lattice_lengths_A": [5.715, 7.888, 5.417], "face": "(100)", "cells_in_the_ending": 1, "outer_planes_before_relaxing": "O₂, YO at 0.8 Å, Sc₂ at 1.1 Å, YO at 1.4 Å", "on_the_relaxed_bare_face": "each element's outermost atom lies at a depth of 0.0 Å for O, 0.7 Å for Y and 0.9 Å for Sc", "note": "The lattice lengths are the unstrained crystal's, and the bare levels the strained film's.", "hse06_gap_eV": 6.3, "r2scan_rvv10_gap_without_spin_orbit_coupling_eV": 5.03, "spin_orbit_coupling_included": true, "bare_ionisation_energy_eV": 7.16, "bare_electron_affinity_eV": 0.86}, "fit": "1 cell of YScO₃(100) on 2 of CaF₂(110), with [001] along [001], in 41.6 Å² and 130 atoms; the film is strained by +0.2% and −2.7% in the plane and +1.0% along its normal", "values": {"valence_offset_eV": 3.58, "conduction_offset_eV": 0.39, "work_of_separation_J_per_m2": 1.19, "shortest_distance_across_A": 2.17, "interface_dipole_eV": 1.96, "alignment": "staggered (type II), with the lower conduction edge in CaF₂ and the higher valence edge in YScO₃"}, "standard_errors": {}, "definitions": {"valence_offset_eV": "The film's valence edge less the substrate's.", "conduction_offset_eV": "The film's conduction edge less the substrate's.", "work_of_separation_J_per_m2": "The energy to part the interface into two relaxed slabs, with the film still strained.", "shortest_distance_across_A": "The shortest distance between an atom of the substrate and one of the film.", "interface_dipole_eV": "How far joining raises the film's levels against the substrate's, from where a common vacuum level puts them."}, "search": ["the learned potential PET-MAD, with D3's dispersion, relaxed 32 placings, and has a work of separation of 1.43 J/m² for this one", "CaF₂ ends, before relaxing and in one cell of its face, in CaF₂, CaF₂ at 1.9 Å", "YScO₃ ends, before relaxing and in one cell of its face, in O₂, YO at 0.8 Å, Sc₂ at 1.1 Å, YO at 1.4 Å"], "other_endings": [], "bonding": "shortest distance across 2.17 Å (Sc–F, the film's atom first); contacts within 1.17 times their covalent radii and 0.7 Å of both atoms' shortest: Sc–F 2.4 per nm² at 2.17 Å, O–Ca 4.8 per nm² at 2.21–2.22 Å, Y–F 4.8 per nm² at 2.51–2.61 Å", "structure": {"cell_A": [[0.0, 5.427, 0.0], [-7.675, 0.0, 0.0], [0.0, 0.0, 51.84]], "symbols": "Ca F F Ca F F Ca F F Ca F F Ca F F Ca F F Ca F F Ca F F Ca F F Ca F F Ca F F Ca F F Ca F F Ca F F Ca F F Ca F F Ca F F Ca F F Ca F F Ca F F O O Y O Sc Sc O Y O O O O Y O Sc Sc O Y O O O O Y O Sc Sc O Y O O O O Y O Sc Sc O Y O O O O Y O Sc Sc O Y O O O O Y O Sc Sc O Y O O O O Y O Sc Sc O Y O O", "substrate_atoms": 60, "positions_from_the_learned_potential_A": [[-1.92, 2.71, 6.87], [-3.83, 4.0, 6.69], [-3.83, 1.43, 6.68], [-3.84, 5.43, 8.54], [-1.92, 1.35, 8.64], [-1.92, 4.08, 8.65], [-1.92, 2.71, 10.56], [-3.84, 4.07, 10.53], [-3.84, 1.35, 10.53], [-3.84, 0.0, 12.46], [-1.92, 1.36, 12.46], [-1.92, 4.07, 12.46], [-1.92, 2.71, 14.38], [-3.84, 4.07, 14.38], [-3.84, 1.36, 14.38], [-3.84, 0.0, 16.3], [-1.92, 1.36, 16.3], [-1.92, 4.07, 16.3], [-1.92, 2.71, 18.21], [-3.84, 4.07, 18.21], [-3.84, 1.36, 18.21], [-3.84, 0.02, 20.11], [-1.91, 1.39, 20.16], [-1.93, 4.12, 20.22], [-1.87, 2.81, 22.09], [-4.1, 4.19, 22.23], [-3.83, 1.49, 22.01], [-3.61, 0.26, 23.91], [-1.85, 1.55, 23.91], [-1.94, 4.27, 23.78], [-5.75, 2.71, 6.87], [-7.67, 4.0, 6.69], [-7.67, 1.43, 6.68], [-7.67, 5.43, 8.54], [-5.75, 1.35, 8.64], [-5.75, 4.08, 8.65], [-5.76, 2.71, 10.56], [-7.67, 4.07, 10.53], [-7.67, 1.35, 10.53], [0.0, 0.0, 12.46], [-5.76, 1.36, 12.46], [-5.76, 4.07, 12.46], [-5.76, 2.71, 14.38], [0.0, 4.07, 14.38], [-7.67, 1.36, 14.38], [-7.67, 0.0, 16.3], [-5.76, 1.36, 16.3], [-5.76, 4.07, 16.3], [-5.76, 2.71, 18.21], [-7.67, 4.07, 18.21], [0.0, 1.36, 18.21], [-7.67, 0.01, 20.11], [-5.75, 1.33, 20.13], [-5.75, 4.04, 20.12], [-5.77, 2.66, 21.98], [-7.5, 4.11, 22.15], [-7.64, 1.39, 22.03], [-0.13, 0.11, 23.96], [-5.72, 1.13, 24.17], [-6.71, 3.39, 25.39], [-4.01, 2.22, 45.16], [-7.55, 2.22, 45.16], [-1.94, 1.57, 44.49], [-5.78, 4.8, 44.76], [-7.58, 4.02, 44.28], [-3.98, 4.03, 44.29], [-1.94, 3.69, 44.13], [-5.78, 1.41, 44.11], [-3.36, 0.36, 43.18], [-0.53, 0.36, 43.18], [-4.34, 3.18, 42.52], [-7.22, 3.18, 42.52], [-1.95, 4.33, 41.86], [-5.78, 0.75, 41.84], [-0.01, 1.45, 41.47], [-3.88, 1.45, 41.47], [-1.95, 2.17, 41.21], [-5.78, 4.1, 41.06], [-3.36, 5.23, 40.33], [-0.53, 5.23, 40.34], [-4.37, 2.5, 39.69], [-7.21, 2.5, 39.69], [-1.94, 1.4, 38.97], [-5.78, 4.9, 38.92], [-0.03, 4.2, 38.59], [-3.86, 4.2, 38.59], [-1.95, 3.49, 38.25], [-5.79, 1.57, 38.2], [-3.36, 0.47, 37.48], [-0.51, 0.47, 37.49], [-4.35, 3.18, 36.8], [-7.19, 3.18, 36.81], [-1.95, 4.28, 36.08], [-5.78, 0.78, 36.04], [-0.02, 1.48, 35.7], [-3.86, 1.48, 35.7], [-1.94, 2.19, 35.37], [-5.77, 4.11, 35.32], [-3.37, 5.21, 34.6], [-0.53, 5.21, 34.6], [-4.37, 2.5, 33.92], [-7.21, 2.5, 33.91], [-1.94, 1.4, 33.2], [-5.78, 4.9, 33.15], [-0.03, 4.2, 32.82], [-3.86, 4.2, 32.82], [-1.95, 3.49, 32.48], [-5.79, 1.57, 32.43], [-3.36, 0.47, 31.71], [-0.51, 0.47, 31.72], [-4.37, 3.18, 31.06], [-7.22, 3.16, 31.07], [-1.91, 4.28, 30.33], [-5.77, 0.8, 30.28], [-0.02, 1.48, 29.89], [-3.86, 1.52, 29.91], [-1.94, 2.19, 29.55], [-5.83, 4.11, 29.57], [-3.32, 5.22, 28.91], [-0.44, 5.15, 28.91], [-4.38, 2.55, 28.12], [-7.18, 2.52, 28.17], [-1.94, 1.51, 27.3], [-5.75, 4.89, 27.46], [-0.05, 4.24, 27.07], [-3.76, 4.33, 27.23], [-1.95, 3.57, 26.76], [-5.83, 1.48, 26.64], [-3.66, 0.62, 26.12], [-0.24, 0.62, 26.16]], "relaxed_positions_A": [[-1.92, 2.71, 6.87], [-3.83, 4.0, 6.69], [-3.83, 1.43, 6.68], [-3.84, 5.43, 8.54], [-1.92, 1.35, 8.64], [-1.92, 4.08, 8.65], [-1.92, 2.71, 10.56], [-3.84, 4.07, 10.53], [-3.84, 1.35, 10.53], [-3.84, 0.0, 12.46], [-1.92, 1.36, 12.46], [-1.92, 4.07, 12.46], [-1.92, 2.71, 14.38], [-3.84, 4.07, 14.38], [-3.84, 1.36, 14.38], [-3.84, 0.0, 16.3], [-1.92, 1.36, 16.3], [-1.92, 4.07, 16.3], [-1.92, 2.71, 18.21], [-3.84, 4.07, 18.21], [-3.84, 1.36, 18.21], [-3.85, 0.01, 20.14], [-1.91, 1.37, 20.12], [-1.93, 4.1, 20.18], [-1.86, 2.8, 22.07], [-4.12, 4.19, 22.19], [-3.81, 1.49, 21.97], [-3.61, 0.27, 23.92], [-1.84, 1.54, 23.86], [-1.94, 4.29, 23.69], [-5.75, 2.71, 6.87], [-7.67, 4.0, 6.69], [-7.67, 1.43, 6.68], [-7.67, 5.43, 8.54], [-5.75, 1.35, 8.64], [-5.75, 4.08, 8.65], [-5.76, 2.71, 10.56], [-7.67, 4.07, 10.53], [-7.67, 1.35, 10.53], [0.0, 0.0, 12.46], [-5.76, 1.36, 12.46], [-5.76, 4.07, 12.46], [-5.76, 2.71, 14.38], [0.0, 4.07, 14.38], [-7.67, 1.36, 14.38], [-7.67, 0.0, 16.3], [-5.76, 1.36, 16.3], [-5.76, 4.07, 16.3], [-5.76, 2.71, 18.21], [-7.67, 4.07, 18.21], [0.0, 1.36, 18.21], [-7.67, -0.0, 20.13], [-5.75, 1.33, 20.12], [-5.75, 4.03, 20.1], [-5.77, 2.64, 22.02], [-7.49, 4.1, 22.11], [-7.65, 1.38, 21.99], [-0.12, 0.1, 23.97], [-5.72, 1.15, 24.06], [-6.72, 3.44, 25.31], [-4.01, 2.25, 45.14], [-7.56, 2.25, 45.14], [-1.95, 1.6, 44.48], [-5.79, 4.83, 44.75], [-7.59, 4.06, 44.27], [-3.99, 4.06, 44.27], [-1.95, 3.72, 44.11], [-5.79, 1.44, 44.09], [-3.37, 0.39, 43.17], [-0.54, 0.39, 43.17], [-4.35, 3.21, 42.5], [-7.22, 3.21, 42.5], [-1.95, 4.36, 41.85], [-5.79, 0.78, 41.82], [-0.01, 1.48, 41.46], [-3.89, 1.48, 41.45], [-1.95, 2.2, 41.19], [-5.79, 4.13, 41.05], [-3.36, 5.26, 40.32], [-0.54, 5.26, 40.32], [-4.37, 2.53, 39.67], [-7.22, 2.53, 39.67], [-1.94, 1.43, 38.95], [-5.79, 4.93, 38.91], [-0.03, 4.23, 38.57], [-3.87, 4.23, 38.57], [-1.95, 3.52, 38.24], [-5.79, 1.6, 38.19], [-3.36, 0.5, 37.47], [-0.52, 0.5, 37.47], [-4.36, 3.21, 36.78], [-7.19, 3.21, 36.79], [-1.96, 4.31, 36.07], [-5.79, 0.81, 36.02], [-0.03, 1.51, 35.68], [-3.87, 1.51, 35.69], [-1.95, 2.22, 35.35], [-5.78, 4.14, 35.31], [-3.38, 5.24, 34.59], [-0.54, 5.24, 34.59], [-4.37, 2.53, 33.9], [-7.22, 2.53, 33.9], [-1.94, 1.43, 33.18], [-5.79, 4.93, 33.14], [-0.03, 4.23, 32.8], [-3.87, 4.23, 32.8], [-1.95, 3.52, 32.46], [-5.79, 1.6, 32.42], [-3.36, 0.5, 31.7], [-0.52, 0.5, 31.7], [-4.37, 3.21, 31.02], [-7.24, 3.19, 31.03], [-1.91, 4.31, 30.33], [-5.78, 0.83, 30.24], [-0.03, 1.51, 29.89], [-3.86, 1.55, 29.91], [-1.94, 2.23, 29.53], [-5.84, 4.14, 29.55], [-3.32, 5.26, 28.87], [-0.46, 5.19, 28.87], [-4.38, 2.57, 28.1], [-7.19, 2.55, 28.13], [-1.94, 1.53, 27.3], [-5.76, 4.91, 27.42], [-0.06, 4.26, 27.05], [-3.77, 4.35, 27.21], [-1.96, 3.58, 26.7], [-5.83, 1.51, 26.64], [-3.67, 0.65, 26.09], [-0.24, 0.64, 26.12]], "largest_force_eV_per_A": 0.024}, "notes_on_the_results": {"warnings": ["The joined cell has rearranged, moving an atom of F in CaF₂ by 1.8 Å, and another search could end elsewhere.", "The crystals have begun to react or mix, and the values include that. These atoms have lost at least half of their shortest bonds to their own crystal, and are bonded to the other: 1 F of CaF₂ (from Ca to Sc)."]}, "run_times": ["structure search with the learned potential PET-MAD and D3 (130 atoms): 334 s on 16 vCPUs (AMD EPYC).", "r²SCAN+rVV10 potentials and edges of a bulk crystal in our DFT code, 2 runs (3 to 20 atoms): 9 to 13 s each on 16 vCPUs (AMD EPYC, Intel Xeon).", "HSE06 band edges of a bulk crystal in our DFT code (3 atoms): 5 s on 16 vCPUs (Intel Xeon).", "HSE06 band edges of a bulk crystal in our DFT code (20 atoms): 14 s on 60 vCPUs (AMD EPYC).", "r²SCAN+rVV10 relaxation of a slab in our DFT code, 3 runs (60 to 130 atoms): 43 to 431 s each on 16 vCPUs (AMD EPYC).", "r²SCAN+rVV10 single point of a slab in our DFT code, 3 runs (60 to 130 atoms): 35 to 183 s each on 16 vCPUs (AMD EPYC, Intel Xeon)."]}